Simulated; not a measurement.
{"subject": "Segregation of C to the Σ5 (310)[001] symmetric tilt boundary of Cu (fcc)", "series": ["Guests at the Σ5 (310)[001] symmetric tilt boundary of Cu (fcc), in which the guest changes", "C at the grain boundaries of Cu (fcc), in which the boundary changes", "C at the Σ5 (310)[001] symmetric tilt boundary of fcc metals, in which the host changes"], "method": "Plane-wave PAW r²SCAN, at a cutoff of 450 eV, with no spin–orbit coupling, zero-point energy or entropy. The periodic cell has 160 sites and one guest for every 0.81 nm² of the boundary, 9.1 Å from its images. Its size is fixed, and its second boundary, whose atoms are held, is 11.6 Å away. The learned potential PET-MAD proposed forms at the boundary from 54 starts. r²SCAN relaxed 7 of those forms, mostly the likeliest to be lowest. The perfect crystal, in a cell of 108 sites, was searched likewise. The starts had the guest both on sites and in holes, and an atom that it replaces goes to the perfect crystal. A guest beside a vacancy wasn't tried, and a large one may lie lower there. Relaxations ran to 0.015 eV/Å, looser than the program's default, on 4 k-points with a Gaussian smearing of 0.25 eV. Each energy is a single point on 32 k-points, at a smearing of 0.15 eV, with a search for lower electronic states, extrapolated to no smearing. In those the program solves a few k-points and interpolates to the rest, which isn't its default, and the search's trials take a coarser mesh. The other cells' meshes are about as dense. The other methods are such single points on r²SCAN's lowest structures, scaled to their own volume of Cu: PBEsol (390 eV, lengths × 0.9964) and RPBE (390 eV, lengths × 1.0269). Neighbours are an element's atoms up to 1.25 times as far as its nearest. A segregation energy is a form's energy less that of the guest's lowest form in the perfect crystal, so a negative one means that the boundary binds it. Whether the guest would dissolve or precipitate isn't tested.", "known_errors": "In our tests on 14 cases in metals, twice the area moved the lowest segregation energy by 0.04 eV on average (6% of the mean size, and at most 0.20 eV), and the change in the work of separation by 0.05 eV on average (5% of the mean size, and at most 0.39 eV). Harder searches on other potentials found a form over 0.05 eV lower, in the bulk or at the boundary, in none of 40 random cases, and on the faces in 1 of 40.", "lab_check": "This sort missed its lab check, of segregation energies in metals. Differences between guests' enthalpies in one metal were off by 0.43 eV, or 139% of their measured size. The median of three of our higher-energy boundaries stood for a polycrystal. Ours is the lowest site's energy at 0 K, while a measurement is made hot, and averages over many sites.", "clean_boundary": {"method": "r²SCAN", "crystal": "fcc", "sigma": 5, "disorientation_deg": 36.87, "energy_J_m2": 0.972, "excess_volume_A": 0.33, "work_of_separation_J_m2": 2.82, "roomiest_hole_radius_A": 2.03, "roomiest_hole_radius_in_the_bulk_A": 1.79, "repeat_in_coincidence_cells": 1, "found_by": "A search of 1,189 trials on interatomic potentials, ranked by the learned PET-MAD, varied the grains' slide, the boundary's number of atoms and its repeat, at the crystal's composition. r²SCAN relaxed the lowest candidates, and this is the lowest of those that ended soundly, or the simplest that ties with it."}, "in_the_perfect_crystal": [{"form": "interstitial", "r²SCAN": {"nearest_site_of_the_clean_cell_A": 1.79, "guest_to_neighbours_A": {"Cu": [1.9, 1.9, 1.91, 1.91, 1.91, 1.91]}, "guest_Voronoi_volume_A3": 6.9, "largest_move_of_the_host_A": 0.12, "guest_Bader_charge_e": -1.01}}, {"form": "off its site, with one Cu site left empty 1.6 Å away", "r²SCAN": {"site_without_the_guest": {"neighbours": "12 Cu at a mean 2.53 Å", "Voronoi_volume_A3": 11.4}, "guest_off_that_site_A": 1.55, "guest_to_neighbours_A": {"Cu": [1.89, 1.89, 1.89, 1.89, 2.04]}, "guest_Voronoi_volume_A3": 9.7, "largest_move_of_the_host_A": 0.09, "guest_Bader_charge_e": -0.89, "above_the_lowest_eV": 1.0}}], "at_the_boundary": [{"form": "interstitial, on the plane", "such_places_per_nm2": 4.95, "r²SCAN": {"nearest_site_of_the_clean_cell_A": 1.78, "guest_to_neighbours_A": {"Cu": [1.95, 1.95, 1.97, 1.99, 1.99, 2.18, 2.18]}, "guest_Voronoi_volume_A3": 7.5, "largest_move_of_the_host_A": 0.17, "guest_Bader_charge_e": -1.05, "segregation_energy_eV": -0.96}}, {"form": "interstitial, on the plane", "such_places_per_nm2": 4.95, "r²SCAN": {"nearest_site_of_the_clean_cell_A": 1.98, "guest_to_neighbours_A": {"Cu": [2.05, 2.07, 2.07, 2.11, 2.11, 2.11, 2.12]}, "guest_Voronoi_volume_A3": 8.2, "largest_move_of_the_host_A": 0.11, "guest_Bader_charge_e": -1.0, "segregation_energy_eV": -0.77}}, {"form": "interstitial, 1.4 Å from the plane", "such_places_per_nm2": 9.89, "r²SCAN": {"nearest_site_of_the_clean_cell_A": 1.54, "guest_to_neighbours_A": {"Cu": [1.93, 1.97, 1.99, 1.99, 2.02]}, "guest_Voronoi_volume_A3": 8.3, "largest_move_of_the_host_A": 0.39, "guest_Bader_charge_e": -0.96, "segregation_energy_eV": -0.46}}, {"form": "interstitial, 1.6 Å from the plane", "such_places_per_nm2": 9.89, "r²SCAN": {"nearest_site_of_the_clean_cell_A": 1.67, "guest_to_neighbours_A": {"Cu": [1.87, 1.89, 1.89, 1.9, 1.91, 1.94]}, "guest_Voronoi_volume_A3": 6.9, "largest_move_of_the_host_A": 0.23, "guest_Bader_charge_e": -1.03, "segregation_energy_eV": -0.21}}, {"form": "interstitial, on the plane", "such_places_per_nm2": 4.95, "r²SCAN": {"nearest_site_of_the_clean_cell_A": 1.41, "guest_to_neighbours_A": {"Cu": [1.89, 1.89, 1.89, 1.92, 1.94]}, "guest_Voronoi_volume_A3": 8.4, "largest_move_of_the_host_A": 0.48, "guest_Bader_charge_e": -0.89, "segregation_energy_eV": -0.16}}, {"form": "in place of Cu, 1.1 Å from the plane", "such_places_per_nm2": 9.89, "r²SCAN": {"site_without_the_guest": {"neighbours": "10 Cu at a mean 2.49 Å", "Voronoi_volume_A3": 11.9}, "guest_off_that_site_A": 0.48, "guest_to_neighbours_A": {"Cu": [2.01, 2.02, 2.09, 2.11, 2.11, 2.15, 2.15]}, "guest_Voronoi_volume_A3": 8.6, "largest_move_of_the_host_A": 0.76, "guest_Bader_charge_e": -0.99, "segregation_energy_eV": -0.08}}], "lowest_form": {"segregation_energy_eV": {"r²SCAN": -0.96, "PBEsol": -0.95, "RPBE": -0.72}, "agreement": "The methods agree on the sign. In r²SCAN, PBEsol and RPBE the boundary binds the guest. They span 0.24 eV, or 25% of the largest."}, "cohesion": {"method": "The cell is parted at the weakest cut that was found for the clean boundary (others may be as weak) by 13 Å of vacuum, with a dipole correction, and relaxed. The change in the work of separation is the guest's energy on the faces less that in its lowest form at the boundary (Rice and Wang's measure), so a positive one strengthens it and a negative one embrittles it. This is ideal brittle parting, with no plasticity, and it matters only as far as the guest gathers there. r²SCAN relaxed 3 of the potential's forms on the faces.", "lab_check": "This sort passed its lab check, of the sign of a guest's effect on cohesion in metals. Most of those measurements are loose, and the size of the change is unchecked.", "with_the_guest_in_its_lowest_form_on_or_just_under_either_face": {"form": "added, in the outermost plane of a face", "r²SCAN": {"guest_to_neighbours_A": {"Cu": [1.87, 1.89, 1.89, 1.89, 2.15]}, "largest_move_of_the_host_A": 0.14, "guest_Bader_charge_e": -0.92, "change_in_work_function_eV": 0.13, "segregation_energy_eV": -0.95}, "change_in_work_of_separation_eV_per_guest": {"r²SCAN": 0.02, "PBEsol": 0.02, "RPBE": -0.02}, "at_this_coverage": {"r²SCAN": {"J_m2": 0.0, "percent_of_the_clean_work": 0.1}}, "agreement": "In r²SCAN, PBEsol and RPBE the value is within 0.05 eV of zero."}, "with_the_guest_left_where_that_cut_finds_it": "the same form"}, "structure": {"about": "The lowest form at the boundary, relaxed in r²SCAN, in Å, from the guest outwards. The boundary is normal to z.", "cell": [[7.151, 5.654, 0.0], [-7.151, 5.654, 0.0], [0.0, 0.0, 23.268]], "atoms": "C 0.00 0.00 0.00; Cu 1.95 -0.06 0.00; Cu -1.95 -0.07 0.02; Cu 0.00 -1.97 0.00; Cu -0.01 1.60 -1.17; Cu 0.00 1.60 1.17; Cu -0.01 -0.67 2.07; Cu 0.00 -0.67 -2.07; Cu 1.80 -2.42 1.58; Cu -1.80 -2.42 -1.58; Cu -1.80 -2.42 1.58; Cu 1.80 -2.42 -1.59; Cu 1.80 0.99 -2.74; Cu -1.80 1.00 2.74; Cu 1.80 1.00 2.74; Cu -1.80 1.00 -2.75; Cu 0.00 3.85 0.00; Cu -3.58 1.54 -1.16; Cu 1.78 3.29 -1.59; Cu 1.78 3.29 1.59; Cu 3.58 1.54 1.16; Cu -1.78 3.29 1.59; Cu -3.58 1.54 1.16; Cu 3.58 1.54 -1.16; Cu -1.78 3.30 -1.59; Cu -3.60 -1.92 0.00; Cu 3.60 -1.92 0.00; Cu -3.57 -0.69 -2.10; Cu 3.57 -0.69 2.11; Cu 3.57 -0.69 -2.11; Cu -3.57 -0.69 2.11; Cu 0.00 2.72 3.32; Cu 0.00 2.72 -3.32; Cu 0.00 -4.16 -1.15; Cu 0.00 -4.16 1.15; Cu 0.00 -2.94 -3.29; Cu 0.00 -2.94 3.29; Cu 1.78 -1.26 3.83; Cu -1.78 -1.26 -3.83; Cu -1.78 -1.26 3.83; Cu 1.78 -1.26 -3.84; Cu 0.00 0.42 4.39; Cu 0.00 0.42 -4.40; Cu 5.31 -0.03 0.00; Cu -5.31 -0.03 -0.01; Cu 0.00 4.95 2.14; Cu 0.00 4.95 -2.14; Cu 3.58 2.72 3.31; Cu 3.58 2.72 -3.31; Cu -3.58 2.72 3.31; Cu -3.58 2.72 -3.31; Cu 3.57 0.43 4.40; Cu 3.57 0.43 -4.40; Cu -3.57 0.43 -4.41; Cu -3.58 0.43 4.40; Cu 1.79 2.13 4.99; Cu 1.79 2.13 -4.99; Cu -1.79 2.13 4.99; Cu -1.79 2.13 -5.00; Cu 0.00 -1.83 5.55; Cu 0.00 -1.83 -5.55; Cu -5.36 0.96 -2.72; Cu 5.36 0.96 2.72; Cu -5.36 0.96 2.72; Cu 5.37 0.96 -2.72; Cu 1.78 -3.52 4.98; Cu 1.78 -0.14 6.10; Cu -1.79 -3.53 -4.98; Cu 1.78 -3.53 -4.98; Cu -1.79 -3.52 4.98; Cu -1.79 -0.14 -6.10; Cu 1.78 -0.14 -6.10; Cu -1.79 -0.14 6.10; Cu -5.36 -1.26 -3.85; Cu 5.36 -1.26 3.86; Cu -5.36 -1.26 3.85; Cu 5.36 -1.26 -3.86; Cu 0.00 3.83 -5.56; Cu 0.00 3.83 5.56; Cu 0.00 -5.22 4.41; Cu 0.00 -5.22 -4.41; Cu 0.00 1.56 6.66; Cu 0.00 1.56 -6.67; Cu 3.57 -1.83 5.55; Cu -3.57 -1.83 -5.55; Cu 3.57 -1.83 -5.55; Cu -3.57 -1.83 5.55; Cu 3.57 1.56 6.67; Cu 3.58 1.56 -6.67; Cu -3.58 1.56 -6.67; Cu -3.58 1.56 6.67; Cu 0.00 -4.09 6.67; Cu 0.00 -4.09 -6.67; Cu 1.78 -2.39 7.25; Cu 1.78 -2.39 -7.25; Cu -1.79 -2.39 -7.25; Cu 0.00 -0.70 -7.81; Cu -1.79 -2.39 7.25; Cu 0.00 -0.70 7.81; Cu 5.36 -0.14 -6.11; Cu 5.36 -0.14 6.11; Cu -5.36 -0.14 6.11; Cu -5.36 -0.14 -6.11; Cu 1.79 3.26 -7.25; Cu 1.79 3.26 7.25; Cu -1.79 3.26 7.25; Cu -1.79 3.26 -7.26; Cu 1.79 0.97 8.35; Cu 1.78 0.97 -8.35; Cu -1.79 0.97 8.35; Cu -1.79 0.98 -8.35; Cu 3.57 -0.70 7.81; Cu -3.57 -0.70 -7.81; Cu 3.57 -0.70 -7.81; Cu -3.58 -0.70 7.81; Cu 0.00 4.95 7.81; Cu 0.00 4.95 -7.81; Cu 0.00 2.72 8.93; Cu 0.00 2.72 -8.93; Cu 0.00 -2.94 -8.93; Cu 0.00 -2.94 8.93; Cu 1.78 -1.28 9.54; Cu 1.78 -1.28 -9.54; Cu -1.79 -1.28 9.54; Cu -1.79 -1.28 -9.54; Cu 5.36 0.97 -8.35; Cu 5.36 0.98 8.35; Cu -5.37 0.97 -8.35; Cu -5.37 0.98 8.35; Cu 3.57 2.71 -8.93; Cu 3.57 2.71 8.93; Cu -3.58 2.72 -8.93; Cu -3.58 2.71 8.93; Cu 0.00 0.42 -10.07; Cu 0.00 0.42 10.07; Cu 3.57 0.42 -10.07; Cu 3.57 0.42 10.07; Cu -3.58 0.42 -10.07; Cu -3.58 0.42 10.07; Cu 1.78 2.15 -10.49; Cu 1.78 2.15 10.49; Cu -1.79 2.15 -10.49; Cu -1.79 2.15 10.49; Cu 5.36 -1.28 9.54; Cu 5.36 -1.28 -9.54; Cu -5.37 -1.28 -9.54; Cu -5.37 -1.28 9.54; Cu 1.78 -3.50 -10.49; Cu 1.78 -3.50 10.49; Cu -1.79 -3.50 -10.49; Cu -1.79 -3.50 10.49; Cu 0.00 -5.23 -10.07; Cu 0.00 -5.23 10.07; Cu 1.78 -0.09 -11.63; Cu -1.79 -0.08 -11.63; Cu 0.00 -1.92 -11.63; Cu 0.00 3.73 -11.63; Cu 3.57 -1.92 -11.63; Cu -3.58 -1.92 -11.63; Cu 5.36 -0.09 -11.63; Cu -5.37 -0.09 -11.63"}, "run_times": ["relaxations with the learned potential PET-MAD, which propose the guest's sites, 3 runs (108 to 160 atoms): 87 to 542 s each on 16 vCPUs (AMD EPYC, Intel Xeon).", "r²SCAN relaxation, 14 runs (108 to 161 atoms): 95 to 477 s each on 8 vCPUs (AMD EPYC).", "r²SCAN single point, with a search for lower electronic states, in the DFT code (108 atoms): 354 s on 16 vCPUs (AMD EPYC).", "r²SCAN single point, with a search for lower electronic states, in the DFT code, 5 runs (109 to 161 atoms): 40 to 75 s each on one H100.", "r²SCAN single point, with a search for lower electronic states, in the DFT code, 7 runs (108 to 161 atoms): 35 to 87 s each on one H200.", "PBEsol stresses of the perfect crystal, for its lattice, in the DFT code (1 atoms): 4 s on 16 vCPUs (AMD EPYC).", "PBEsol single point, with a search for lower electronic states, in the DFT code, 2 runs (108 to 109 atoms): 428 to 594 s each on 8 vCPUs (AMD EPYC).", "RPBE stresses of the perfect crystal, for its lattice, in the DFT code (1 atoms): 5 s on 16 vCPUs (AMD EPYC).", "RPBE single point, with a search for lower electronic states, in the DFT code, 2 runs (108 to 109 atoms): 426 to 596 s each on 8 vCPUs (AMD EPYC).", "PBEsol single point, with a search for lower electronic states, in the DFT code, 3 runs (160 to 161 atoms): 29 to 39 s each on one H100.", "RPBE single point, with a search for lower electronic states, in the DFT code, 2 runs (160 to 161 atoms): 29 to 34 s each on one H200.", "RPBE single point, with a search for lower electronic states, in the DFT code, 2 runs (160 to 161 atoms): 29 to 44 s each on one H100.", "r²SCAN relaxation (160 atoms): 147 s on 16 vCPUs (AMD EPYC).", "r²SCAN relaxation, 2 runs (161 atoms): 13 to 14 s each on one H200.", "r²SCAN relaxation, 2 runs (160 atoms): 16 s each on one H100.", "PBEsol single point, with a search for lower electronic states, in the DFT code (161 atoms): 34 s on one H200."]}